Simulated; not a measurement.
{"reaction": "MoF6 + cyclo[NHSiH2NHSiH2] → Mo(NHSiH2NHSiH2F)F5", "site": "cyclo[NHSiH2NHSiH2] stands for a silazane ring of two Si. The surface is silicon nitride.", "what": "Exchange, which opens the ring. It breaks Mo–F and Si–N, and makes Mo–N and Si–F.", "about": "In area-selective deposition, unwanted growth often starts at a few sites or flaws of the surface that should stay bare. This is one first reaction at such a site, of a precursor, a fragment of one, an inhibitor, a co-reactant or a by-product. The second reactant is a small molecule that stands for one site of a surface, and its other groups only cap the bonds that would go on into the solid. It's free in the gas, so it lacks the solid's stiffness, crowding and neighbouring sites, and a cap that bends round and binds can set a value or a trend. Each molecule is taken as a monomer, though some dimerise, as many of Al's do. The entropies and rates are those of two free molecules, so they don't give a chance of sticking to a surface. The reaction was listed by rule, so the same pair may react faster in another way, and its molecules may never have been made. A complex may be held by a cap, and needn't be the lowest. Formulas show which atoms were joined at the start, and no multiple bonds.", "method": {"program": "PySCF 2.15.1, in Gaussian basis sets with density fitting. Elements beyond Kr have scalar-relativistic core potentials, and lighter ones no relativity.", "search": "The learned potential OrbMol-v2 searched each molecule's shapes, conformers and spins. It sought the path from random guesses with the bonds half made, and by drawing the free molecules together, and followed each saddle down on both sides. Isomers of one complex are taken to interconvert freely.", "structures": "The lowest few forms of each molecule and the lowest path's saddles were relaxed in ωB97X-D3(BJ), in def2-TZVP with def2-SVP on C and H. So were that path's intermediates, and the reactants' complex and the deepest one where the potential binds them by over 34 kJ/mol, in one whole spin. That functional also gave the harmonic vibrations (by finite differences), the dipoles, the Mayer bond orders and the Hirshfeld charges, whose free atoms are spherical, spin-restricted Hartree–Fock ones.", "energies": "Single points on those structures in def2-TZVPD, with no counterpoise correction. ωB97M-V is the main method, and each molecule has the spin that is lowest in it. Open shells are unrestricted, and so is a singlet saddle, pair's complex or molecule with a partly filled d shell, where ωB97X-D3(BJ) finds that lower. Those states were tested for stability only in that functional, from which the others start. The d⁰ molecules of Cr, Ru and Os were tested too, unless a doubt says otherwise, but are taken as open shells only where all four functionals prefer that by 8 kJ/mol or more, since exact exchange favours it. Other singlet molecules are restricted and untested. r²SCAN has no exact exchange, and usually puts barriers too low. Spin–orbit coupling is left out, but for the levels of free O, OH and halogen atoms, which are from separate first-order PBE0 runs in our DFT code.", "thermal_terms": "Ideal gases at 1 bar, of rigid rotors with unscaled harmonic vibrations, each in one conformer. The entropy of modes under about 100 cm⁻¹ is damped by Grimme's formula. All the methods share these terms.", "rates": "Transition-state theory from the free reactants over each saddle, with Eckart's tunnelling. That is in series with their meeting, as hard spheres 5 Å across, and with the products' parting, by detailed balance with such a meeting (or for a single product, with its falling apart at kT/h). They're forward rates, in the limit of high pressure, with any complex in a steady state. An error of 10 kJ/mol changes one eightfold at 300 °C. The shared entropies' error can be tenfold too, and isn't in the spread."}, "known_errors": ["Against measurements on small molecules, ωB97M-V missed three of our five marks. Its reaction enthalpies are off by 7 kJ/mol on average (8%) in 27 cases with no transition metal, which passed, and by 20 (24%) in 14 with one, which missed. Its 16 rates of abstraction are off threefold on average, which passed. Its 12 other rates are off twentyfold, and their changes between like cases by 106%, which missed. The worst are its only two of transition metals: Ti(NMe2)4 with NH3 is ten million times too slow, for no known reason, and Fe(CO)4 with H2, which changes spin, 20,000 times too fast. Its 20 activation energies are off by 7 kJ/mol (42%), which missed. In that order CCSD(T), which lacks that Ti case, is off by 6%, 16%, elevenfold, eightfold and 21%. Four more cases have no calculated rate. Nearly all the rates are of silanes and germanes, and none is of Mo, W, Ru, Rh or Ir, nor of an exchange between centres, a silylation, an addition to an oxo or a transfer of O.", "In 47 random cases with a rate, most of them small, a separate search from other random starts gave one over ten times higher in 1 (2%), by 300,000 times, and over ten times lower in 2.", "DFT refines only the potential's lowest saddle for a stage, unless that fails. ", "No site's model was checked against a measurement on a surface. So a small difference between two sites may be chance."], "molecules": {"MoF6": {"spin": "singlet", "reacting_bonds": ["Mo–F 1.82 Å, order 0.97"], "charges_e": ["Mo +1.15"], "dipole_D": 0.0, "symmetry_number": 24}, "cyclo[NHSiH2NHSiH2]": {"spin": "singlet", "reacting_bonds": ["Si–N 1.73 Å, order 1.05"], "charges_e": ["Si +0.42"], "dipole_D": 0.0, "symmetry_number": 4}, "Mo(NHSiH2NHSiH2F)F5": {"spin": "singlet", "reacting_bonds": ["Mo–N 1.89 Å, order 1.32", "Si–F 1.60 Å, order 1.10"], "charges_e": ["Mo +1.07", "Si +0.46"], "dipole_D": 2.92, "symmetry_number": 1}}, "the_parted_bond_in_the_product": "Mo–F 5.99 Å, order 0.00", "reaction_enthalpy_at_298_K_kJ_mol": {"ωB97M-V": -156.2, "PW6B95-D3(BJ)": -159.6, "PBE0-D3(BJ)": -156.7, "r²SCAN-D4": -151.0, "range": "8.6 kJ/mol, 6% of their mean size", "signs": "agree"}, "of_which_zero_point_kJ_mol": 7.4, "reaction_entropy_at_298_K_J_mol_K": -133.7, "ωB97M-V_reaction_free_energy_at_1_bar_kJ_mol": {"100 °C": -105.2, "200 °C": -90.2, "300 °C": -75.1, "400 °C": -60.1}, "paths": [{"whole_spin": "singlet", "tries": 128, "path": "The lowest found. A lower one may exist.", "stages": [{"saddle_between": "the reactants' complex and the product, by descents on the potential, whose saddle is like this one", "imaginary_mode_cm-1": "102i", "enthalpy_over_the_free_reactants_at_298_K_kJ_mol": {"ωB97M-V": -21.3, "PW6B95-D3(BJ)": -25.2, "PBE0-D3(BJ)": -15.2, "r²SCAN-D4": -17.9, "range": "10.0 kJ/mol, 50% of their mean size", "signs": "agree"}, "of_which_zero_point_kJ_mol": 12.3, "entropy_at_298_K_J_mol_K": -185.4, "parting": ["Mo–F 2.04 Å, order 0.58", "Si–N 1.89 Å, order 0.73"], "forming": ["Mo–N 2.13 Å, order 0.73", "Si–F 2.00 Å, order 0.39"], "charge_on_the_first_reactants_atoms_e": -0.08, "structure_Å": "Mo 0.00 0.00 0.00; F -1.51 0.21 -1.02; F 0.27 -1.38 1.19; F 0.23 -1.33 -1.22; F 0.44 1.60 -0.80; F -1.29 0.44 1.25; F 2.02 -0.17 -0.26; N 1.09 1.03 1.51; H 1.12 0.38 2.30; Si 2.79 1.36 0.76; H 3.41 1.64 -0.56; H 3.70 0.55 1.60; N 2.48 2.98 1.37; H 2.97 3.83 1.13; Si 0.90 2.75 1.97; H -0.22 3.42 1.27; H 0.70 2.84 3.44"}], "lowest_complexes_found": [{"what": "the reactants' complex", "enthalpy_over_the_free_reactants_at_298_K_kJ_mol": {"ωB97M-V": -36.4, "PW6B95-D3(BJ)": -39.1, "PBE0-D3(BJ)": -30.6, "r²SCAN-D4": -32.8, "range": "8.5 kJ/mol, 24% of their mean size", "signs": "agree"}, "entropy_at_298_K_J_mol_K": -170.0, "parting": ["Mo–F 1.86 Å, order 0.92", "Si–N 1.81 Å, order 0.85"], "forming": ["Mo–N 2.23 Å, order 0.62", "Si–F 2.86 Å, order 0.02"], "charge_on_the_first_reactants_atoms_e": -0.2}]}], "rates": {"°C": [100, 200, 300, 400], "log10_rate_constant_cm3_per_molecule_and_s": {"ωB97M-V": [-13.1, -13.6, -13.9, -14.0], "PW6B95-D3(BJ)": [-12.6, -13.2, -13.5, -13.7], "PBE0-D3(BJ)": [-14.0, -14.3, -14.4, -14.5], "r²SCAN-D4": [-13.6, -14.0, -14.2, -14.3], "range": [1.4, 1.1, 0.9, 0.8]}, "ωB97M-V_log10_chance_per_collision": [-3.6, -4.1, -4.4, -4.6], "ωB97M-V_limited_at_300_°C_by": "a saddle", "ωB97M-V_tunnelling_factor_at_the_highest_saddle": [1.0, 1.0, 1.0, 1.0]}, "doubts": ["Some of these results are doubtful; see the notes after them."], "notes_on_the_results": {"doubts": ["cyclo[NHSiH2NHSiH2] has an imaginary mode, of 164i cm⁻¹, which is counted as real. A lower structure may lie near.", "Its highest saddle lies below the free reactants in electronic energy, where transition-state theory overstates the rate. No barrier was sought on the way into the complex before it."]}, "run_times": ["search over shapes, conformers and spins, with the learned potential OrbMol-v2, 3 runs (7 to 17 atoms): 24 to 82 s each on 4 vCPUs (AMD EPYC).", "ωB97X-D3(BJ) relaxations and vibrations, and single points in four functionals, in PySCF, 2 runs (7 to 10 atoms): 187 to 222 s each on 8 vCPUs (AMD EPYC, Intel Xeon).", "ωB97X-D3(BJ) relaxations and vibrations, and single points in four functionals, in PySCF (17 atoms): 2,137 s on 16 vCPUs (AMD EPYC).", "search for a reaction's path, with the learned potential OrbMol-v2, 2 runs (17 atoms): 575 to 670 s each on 16 vCPUs (AMD EPYC).", "ωB97X-D3(BJ) saddle search and vibrations, and single points in four functionals, in PySCF (17 atoms): 1,427 s on 16 vCPUs (AMD EPYC).", "ωB97X-D3(BJ) relaxation of a complex, its vibrations, and single points in four functionals, in PySCF (17 atoms): 1,896 s on 16 vCPUs (AMD EPYC)."]}